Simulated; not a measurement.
{"series": "Wet etching of Ga(OH)₂(H₂O)–PH₂ by H₃O⁺ (hydrolysis)", "what_changes": "the number of explicit waters", "about": "These values are gathered from the members' own records, and the series may have further members that aren't given here. A pair of members is compared in the methods that have both. The methods disagree on it if two put it in opposite orders, each by more than any stated margin, and it's otherwise too close to tell if one is within that margin. Signs are counted likewise. A percentage is null where the mean size is within the margin. Agreement between methods doesn't show that they're right.", "quantities": [{"quantity": "the free-energy barrier at 25 °C, in kJ/mol, as the largest rise from the separate reactants, their complex or an intermediate", "methods_and_checks": ["Each cluster is a free molecule, whose name gives the bond that breaks after a dash, or as atoms 1 and 2 of its SMILES, and one step's rate isn't a film's etch rate. The functionals' values are def2-TZVPD single points by PySCF 2.15.1, in SMD water unless another continuum is named, on B3LYP-D4's structures, which a learned potential proposed, and with B3LYP-D4's vibrations. Any CCSD(T) is Psi4 1.11's DLPNO, with MP2's correction to the basis limit and ωB97M-V's solvation. The separate reactants are the cluster alone, and the etchant with its waters, each at 1 mol/L but for water, which is pure. Every method's barrier is along the path whose top is the lowest found by ωB97M-V, though it may start from a minimum beside that path, and every method's highest free energy is on that same path, which needn't be the lowest by the other methods. These calculations missed their check against measurements. ωB97M-V's barriers are 13 kJ/mol (17%) off on average for molecules in water, and order 49 of 53 clearly different pairs rightly, but its differences are about as far off as the measured ones are large. Against films' etch rates it's 27 kJ/mol (30%) off for Si, Ge and their compounds, and 44 (54%) too low for metals' oxides. It orders only 24 of 35 clear pairs of films rightly, and wrongly makes nitride faster than silica in dilute HF, and Ge slower than Si in H₂O₂.", "A metal starts with at most four neighbours here, fewer than it has in many solids, and so may react far more easily than its film. Its levels include its uptake of water, which is taken to be fast, so they aren't like for like with a nonmetal's. It can take up only the case's own few waters, which it shares with any second metal, so it may still have too few.", {"for": ["no further water molecules", "1 further water molecule"], "about": "The continuum alone hydrates a small ion too weakly, so with few waters the separate reactants lie too high, by tens of kJ/mol where there are none, and the levels above them are too low. The barrier can still be much higher, with so little water to carry a proton or hydrate the group that leaves."}, "Water's own path also runs in such a bath, so a barrier above water's doesn't mean that this etchant slows the step."], "members": [{"member": "no further water molecules", "note": "Hydrolysis.", "ωB97M-V": 84.6, "PBE0-D3(BJ)": 70.9, "r²SCAN-D4": 65.2, "LC-ωPBE-D3(BJ)": 68.6, "CCSD(T)": 86.3, "ωB97M-V in C-PCM": 79.6}, {"member": "1 further water molecule", "note": "Hydrolysis.", "ωB97M-V": 66.4, "PBE0-D3(BJ)": 53.4, "r²SCAN-D4": 51.8, "LC-ωPBE-D3(BJ)": 49.0, "CCSD(T)": 62.8, "ωB97M-V in C-PCM": 68.6}, {"member": "2 further water molecules", "note": "Hydrolysis. Its record lists a doubt.", "ωB97M-V": 70.6, "PBE0-D3(BJ)": 58.7, "r²SCAN-D4": 54.8, "LC-ωPBE-D3(BJ)": 55.5, "CCSD(T)": 70.8, "ωB97M-V in C-PCM": 72.1}, {"member": "3 further water molecules", "note": "Hydrolysis.", "ωB97M-V": 67.5, "PBE0-D3(BJ)": 54.7, "r²SCAN-D4": 51.8, "LC-ωPBE-D3(BJ)": 51.1, "CCSD(T)": 67.1, "ωB97M-V in C-PCM": 66.0}, {"member": "4 further water molecules", "note": "Hydrolysis.", "ωB97M-V": 70.5, "PBE0-D3(BJ)": 57.0, "r²SCAN-D4": 54.1, "LC-ωPBE-D3(BJ)": 54.5, "ωB97M-V in C-PCM": 67.7}, {"member": "6 further water molecules", "note": "Hydrolysis.", "ωB97M-V": 71.8, "PBE0-D3(BJ)": 59.8, "r²SCAN-D4": 52.8, "LC-ωPBE-D3(BJ)": 58.0, "ωB97M-V in C-PCM": 74.1}], "agreement": {"margin": 4.0, "all methods": {"on_each_member's_sign": {"agree": 6, "disagree": 0}, "on_each_pair's_order": {"agree": 5, "disagree": 0, "too_close_to_tell": 10}}, "PBE0-D3(BJ) against ωB97M-V": {"on_each_member's_sign": {"agree": 6, "disagree": 0}, "on_each_pair's_order": {"agree": 8, "disagree": 0, "too_close_to_tell": 7}, "mean_difference": -12.8, "mean_absolute_difference_as_percent_of_the_mean_size": 17.8, "mean_absolute_difference_in_changes_between_members_as_percent_of_their_mean_size": 13.2}, "r²SCAN-D4 against ωB97M-V": {"on_each_member's_sign": {"agree": 6, "disagree": 0}, "on_each_pair's_order": {"agree": 5, "disagree": 0, "too_close_to_tell": 10}, "mean_difference": -16.8, "mean_absolute_difference_as_percent_of_the_mean_size": 23.4, "mean_absolute_difference_in_changes_between_members_as_percent_of_their_mean_size": 33.2}, "LC-ωPBE-D3(BJ) against ωB97M-V": {"on_each_member's_sign": {"agree": 6, "disagree": 0}, "on_each_pair's_order": {"agree": 9, "disagree": 0, "too_close_to_tell": 6}, "mean_difference": -15.8, "mean_absolute_difference_as_percent_of_the_mean_size": 22.0, "mean_absolute_difference_in_changes_between_members_as_percent_of_their_mean_size": 21.1}, "ωB97M-V in C-PCM against ωB97M-V": {"on_each_member's_sign": {"agree": 6, "disagree": 0}, "on_each_pair's_order": {"agree": 7, "disagree": 0, "too_close_to_tell": 8}, "mean_difference": -0.55, "mean_absolute_difference_as_percent_of_the_mean_size": 3.5, "mean_absolute_difference_in_changes_between_members_as_percent_of_their_mean_size": 52.4}, "CCSD(T) against ωB97M-V": {"on_each_member's_sign": {"agree": 4, "disagree": 0}, "on_each_pair's_order": {"agree": 4, "disagree": 0, "too_close_to_tell": 2}, "mean_difference": -0.525, "mean_absolute_difference_as_percent_of_the_mean_size": 2.0, "mean_absolute_difference_in_changes_between_members_as_percent_of_their_mean_size": 28.6}}}, {"quantity": "the path's highest free energy above the separate reactants at 25 °C, in kJ/mol", "methods_and_checks": ["Each cluster is a free molecule, whose name gives the bond that breaks after a dash, or as atoms 1 and 2 of its SMILES, and one step's rate isn't a film's etch rate. The functionals' values are def2-TZVPD single points by PySCF 2.15.1, in SMD water unless another continuum is named, on B3LYP-D4's structures, which a learned potential proposed, and with B3LYP-D4's vibrations. Any CCSD(T) is Psi4 1.11's DLPNO, with MP2's correction to the basis limit and ωB97M-V's solvation. The separate reactants are the cluster alone, and the etchant with its waters, each at 1 mol/L but for water, which is pure. Every method's barrier is along the path whose top is the lowest found by ωB97M-V, though it may start from a minimum beside that path, and every method's highest free energy is on that same path, which needn't be the lowest by the other methods. These calculations missed their check against measurements. ωB97M-V's barriers are 13 kJ/mol (17%) off on average for molecules in water, and order 49 of 53 clearly different pairs rightly, but its differences are about as far off as the measured ones are large. Against films' etch rates it's 27 kJ/mol (30%) off for Si, Ge and their compounds, and 44 (54%) too low for metals' oxides. It orders only 24 of 35 clear pairs of films rightly, and wrongly makes nitride faster than silica in dilute HF, and Ge slower than Si in H₂O₂.", "A metal starts with at most four neighbours here, fewer than it has in many solids, and so may react far more easily than its film. Its levels include its uptake of water, which is taken to be fast, so they aren't like for like with a nonmetal's. It can take up only the case's own few waters, which it shares with any second metal, so it may still have too few.", {"for": ["no further water molecules", "1 further water molecule"], "about": "The continuum alone hydrates a small ion too weakly, so with few waters the separate reactants lie too high, by tens of kJ/mol where there are none, and the levels above them are too low. The barrier can still be much higher, with so little water to carry a proton or hydrate the group that leaves."}, "Water's own path also runs in such a bath, so a barrier above water's doesn't mean that this etchant slows the step."], "members": [{"member": "no further water molecules", "ωB97M-V": 21.8, "PBE0-D3(BJ)": 2.6, "r²SCAN-D4": 1.6, "LC-ωPBE-D3(BJ)": 7.0, "CCSD(T)": 25.9, "ωB97M-V in C-PCM": 0.0}, {"member": "1 further water molecule", "ωB97M-V": 41.9, "PBE0-D3(BJ)": 26.7, "r²SCAN-D4": 28.4, "LC-ωPBE-D3(BJ)": 30.1, "CCSD(T)": 39.7, "ωB97M-V in C-PCM": 32.4}, {"member": "2 further water molecules", "ωB97M-V": 43.5, "PBE0-D3(BJ)": 24.7, "r²SCAN-D4": 23.5, "LC-ωPBE-D3(BJ)": 30.3, "CCSD(T)": 47.0, "ωB97M-V in C-PCM": 32.6}, {"member": "3 further water molecules", "ωB97M-V": 53.6, "PBE0-D3(BJ)": 34.6, "r²SCAN-D4": 31.9, "LC-ωPBE-D3(BJ)": 41.1, "CCSD(T)": 57.5, "ωB97M-V in C-PCM": 44.6}, {"member": "4 further water molecules", "ωB97M-V": 47.0, "PBE0-D3(BJ)": 27.9, "r²SCAN-D4": 24.9, "LC-ωPBE-D3(BJ)": 34.5, "ωB97M-V in C-PCM": 37.0}, {"member": "6 further water molecules", "ωB97M-V": 45.1, "PBE0-D3(BJ)": 23.3, "r²SCAN-D4": 17.8, "LC-ωPBE-D3(BJ)": 33.0, "ωB97M-V in C-PCM": 34.7}], "agreement": {"margin": 4.0, "all methods": {"on_each_member's_sign": {"agree": 5, "disagree": 0, "too_close_to_tell": 1}, "on_each_pair's_order": {"agree": 8, "disagree": 1, "too_close_to_tell": 6}}, "PBE0-D3(BJ) against ωB97M-V": {"on_each_member's_sign": {"agree": 5, "disagree": 0, "too_close_to_tell": 1}, "on_each_pair's_order": {"agree": 9, "disagree": 0, "too_close_to_tell": 6}, "mean_difference": -18.8, "mean_absolute_difference_as_percent_of_the_mean_size": 44.7, "mean_absolute_difference_in_changes_between_members_as_percent_of_their_mean_size": 19.5}, "r²SCAN-D4 against ωB97M-V": {"on_each_member's_sign": {"agree": 5, "disagree": 0, "too_close_to_tell": 1}, "on_each_pair's_order": {"agree": 8, "disagree": 0, "too_close_to_tell": 7}, "mean_difference": -20.8, "mean_absolute_difference_as_percent_of_the_mean_size": 49.3, "mean_absolute_difference_in_changes_between_members_as_percent_of_their_mean_size": 43.7}, "LC-ωPBE-D3(BJ) against ωB97M-V": {"on_each_member's_sign": {"agree": 6, "disagree": 0}, "on_each_pair's_order": {"agree": 10, "disagree": 0, "too_close_to_tell": 5}, "mean_difference": -12.8, "mean_absolute_difference_as_percent_of_the_mean_size": 30.4, "mean_absolute_difference_in_changes_between_members_as_percent_of_their_mean_size": 10.4}, "ωB97M-V in C-PCM against ωB97M-V": {"on_each_member's_sign": {"agree": 5, "disagree": 0, "too_close_to_tell": 1}, "on_each_pair's_order": {"agree": 10, "disagree": 0, "too_close_to_tell": 5}, "mean_difference": -11.9, "mean_absolute_difference_as_percent_of_the_mean_size": 28.3, "mean_absolute_difference_in_changes_between_members_as_percent_of_their_mean_size": 39.0}, "CCSD(T) against ωB97M-V": {"on_each_member's_sign": {"agree": 4, "disagree": 0}, "on_each_pair's_order": {"agree": 5, "disagree": 0, "too_close_to_tell": 1}, "mean_difference": 2.33, "mean_absolute_difference_as_percent_of_the_mean_size": 8.5, "mean_absolute_difference_in_changes_between_members_as_percent_of_their_mean_size": 19.9}}}]}